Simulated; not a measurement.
{"formula": "Cs2Pt3NpS6", "space_group": "Fmmm", "property": "orbital make-up of the electronic states", "method": {"name": "r²SCAN+rVV10, with Löwdin's projections of the states", "program": "our DFT code", "known_error": "In our tests on 61 crystals, our DFT code and VASP agreed within 0.05 eV on a centre and 1 point on a share nine times in ten, but another choice of orbitals often changes a share by 10 to 60% of itself, and typically moves a centre by 0.1 eV, or by 0.3 for an early metal's d and 0.7 for a metal's p."}, "notes": ["Our DFT code projects the states on free atoms' orbitals, made orthogonal by Löwdin's method, and our own script averages over energy, so counts and shares are approximate.", "A shell's centre is the mean energy of the middle 80% of its filled states, over all its element's atoms, and its marks are the means around their 10% and 90% points. Its count includes its share of the bonds, so a formally empty shell has one too.", "Energies are from the valence-band top, and states are counted down to −12 eV, or −17 for Cs 5p, Np 6d and S 3p. A shell may have gaps between its marks, so its centre is a mean and needn't be a level. Weight in a distant band can pull a mark far out, and the centre too.", "In reality the 5f states of Np are much changed by spin–orbit coupling and by correlation, which are left out, so their figures are only a rough guide.", "The shares of the highest filled and the lowest empty state are means over any states that are degenerate with them. Those within 0.3 eV can differ, since a flatter band nearby can outweigh that state.", "The rest of the states lies in shells that aren't named, such as most elements' outer s, or in no orbital, as between the atoms. Most metals' empty p shells aren't projected on, so their neighbours' counts and shares take in part of that weight.", "The empty d shell of Cs isn't projected on, so the other atoms' shares take in part of that weight.", "The d shell of Np is wide enough to take in part of the neighbours' states, so its weight in the filled states can be too high.", "These states are calculated without spin–orbit coupling, which would split Cs 5p and Pt 5d.", "The remaining notes are on the crystal's structure and ground state.", "A partly filled 5f shell has several states in r²SCAN, and a calculation can end in one that is up to 0.1 eV per atom above the lowest, with another gap and another ranking of the magnetic orders.", "The ground state's moments on neptunium are the spins alone, without the orbital moments that spin–orbit coupling brings. The real moments on neptunium, and their order, may be quite different, or they may vanish.", "r²SCAN puts the filled 5f levels of neptunium too high and the empty ones too low, so the real gap may be much wider than r²SCAN's.", "With spin–orbit coupling a gap in r²SCAN+rVV10 is usually too narrow, so it needn't be nearer the real one than the gap without.", "r²SCAN+rVV10 can choose the wrong magnetic order, or give one to a crystal that really has none."], "values": {"filled_shells": {"Cs 5p": {"electrons_per_atom": 6.0, "centre_eV": -7.98, "lower_mark_eV": -8.1, "upper_mark_eV": -7.2}, "Pt 5d": {"electrons_per_atom": 8.6, "centre_eV": -2.61, "lower_mark_eV": -5.1, "upper_mark_eV": -0.5}, "Np 6d": {"electrons_per_atom": 2.4, "centre_eV": null, "lower_mark_eV": null, "upper_mark_eV": -0.9}, "Np 5f": {"electrons_per_atom": 3.9, "centre_eV": -0.61, "lower_mark_eV": -2.2, "upper_mark_eV": -0.1}, "S 3p": {"electrons_per_atom": 4.6, "centre_eV": -2.9, "lower_mark_eV": -5.4, "upper_mark_eV": -0.5}}, "shares_within_0.3_eV_of_the_valence_band_top_percent": {"S 3p": 33, "Np 5f": 33, "Pt 5d": 29, "Np 6d": 1, "the rest": 3}, "shares_within_0.3_eV_of_the_conduction_band_bottom_percent": {"Np 5f": 81, "S 3p": 9, "Pt 5d": 6, "Np 6d": 3, "the rest": 2}, "shares_of_the_highest_filled_state_percent": {"S 3p": 49, "Pt 5d": 29, "Np 5f": 19, "Np 6d": 1, "the rest": 2}, "shares_of_the_lowest_empty_state_percent": {"Np 5f": 78, "S 3p": 8, "Pt 5d": 6, "Np 6d": 6, "the rest": 2}}, "structure": {"cell": {"a": 9.731, "b": 14.958, "c": 17.008}, "sites": [["Cs", "8f", 0.25, 0.25, 0.25], ["Cs", "8h", 0, 0.1975, 0], ["Pt", "8g", 0.3317, 0, 0], ["Pt", "16n", 0.1649, 0, 0.1594], ["Np", "8i", 0, 0, 0.3294], ["S", "16m", 0, 0.1068, 0.1974], ["S", "32p", 0.1894, 0.1068, 0.4]], "relaxed_in": "r²SCAN+rVV10", "starting_structure": "a guess, made by putting other elements into another crystal's structure, and relaxing or resizing it with learned potentials"}, "ground_state": {"method": "r²SCAN+rVV10", "program": "our DFT code", "energy_above_hull_meV_per_atom": 0, "magnetic_order": "antiferromagnetic"}, "notes_on_the_results": {"notes": ["Part of Np 6d lies far down, among the s bands, which pull its lower mark down to −12.8 eV, and can pull its centre too, which comes out at −4.32 eV, so neither is given as a value.", "The highest energy at which Cs 5p holds most of the states is −7.79 eV, and the next band begins 1.60 eV above that."]}, "run_times": {"this_property": ["Our DFT code, r²SCAN+rVV10 single point with density of states (24 atoms, 4×4×4 k-mesh, 8×8×8 k-mesh for the density of states, spin-polarised): 3.1 min on 16 vCPUs (AMD EPYC)."]}}